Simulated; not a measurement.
{"series": "Wet etching by ClO⁻, as an oxidant, with 3 further water molecules: Ge–H, with SiH₃ or GeH₃ on the centre", "what_changes": "the number of GeH₃ groups on the centre", "about": "These values are gathered from the members' own records, and the series may have further members that aren't given here. A pair of members is compared in the methods that have both. The methods disagree on it if two put it in opposite orders, each by more than any stated margin, and it's otherwise too close to tell if one is within that margin. Signs are counted likewise. A percentage is null where the mean size is within the margin. Agreement between methods doesn't show that they're right.", "quantities": [{"quantity": "the free-energy barrier at 25 °C, in kJ/mol, as the largest rise from the separate reactants, their complex or an intermediate", "methods_and_checks": ["Each cluster is a free molecule, whose name gives the bond that breaks after a dash, or as atoms 1 and 2 of its SMILES, and one step's rate isn't a film's etch rate. The functionals' values are def2-TZVPD single points by PySCF 2.15.1, in SMD water unless another continuum is named, on B3LYP-D4's structures, which a learned potential proposed, and with B3LYP-D4's vibrations. Any CCSD(T) is Psi4 1.11's DLPNO, with MP2's correction to the basis limit and ωB97M-V's solvation. The separate reactants are the cluster alone, and the etchant with its waters, each at 1 mol/L but for water, which is pure. Every method's barrier is along the path whose top is the lowest found by ωB97M-V, though it may start from a minimum beside that path, and every method's highest free energy is on that same path, which needn't be the lowest by the other methods. These calculations missed their check against measurements. ωB97M-V's barriers are 13 kJ/mol (17%) off on average for molecules in water, and order 49 of 53 clearly different pairs rightly, but its differences are about as far off as the measured ones are large. Against films' etch rates it's 27 kJ/mol (30%) off for Si, Ge and their compounds, and 44 (54%) too low for metals' oxides. It orders only 24 of 35 clear pairs of films rightly, and wrongly makes nitride faster than silica in dilute HF, and Ge slower than Si in H₂O₂.", "The products' complex is the lowest oxidised form that was found, which may lie further steps beyond the last saddle.", "The search sought only the transfer of the oxidant's O, and not of its Cl, which may be much faster."], "members": [{"member": "Ge(SiH₃)₃–H", "note": "Oxidation in one step. Its record lists a doubt.", "ωB97M-V": 113.1, "PBE0-D3(BJ)": 87.7, "r²SCAN-D4": 60.7, "LC-ωPBE-D3(BJ)": 135.6, "ωB97M-V in C-PCM": 118.8}, {"member": "Ge(GeH₃)₃–H", "note": "Oxidation in one step. Its record lists a doubt.", "ωB97M-V": 108.9, "PBE0-D3(BJ)": 84.4, "r²SCAN-D4": 58.5, "LC-ωPBE-D3(BJ)": 130.0, "ωB97M-V in C-PCM": 115.6}], "agreement": {"margin": 4.0, "all methods": {"on_each_member's_sign": {"agree": 2, "disagree": 0}, "on_each_pair's_order": {"agree": 0, "disagree": 0, "too_close_to_tell": 1}}, "PBE0-D3(BJ) against ωB97M-V": {"on_each_member's_sign": {"agree": 2, "disagree": 0}, "on_each_pair's_order": {"agree": 0, "disagree": 0, "too_close_to_tell": 1}, "mean_difference": -24.9, "mean_absolute_difference_as_percent_of_the_mean_size": 22.5, "mean_absolute_difference_in_changes_between_members_as_percent_of_their_mean_size": 21.4}, "r²SCAN-D4 against ωB97M-V": {"on_each_member's_sign": {"agree": 2, "disagree": 0}, "on_each_pair's_order": {"agree": 0, "disagree": 0, "too_close_to_tell": 1}, "mean_difference": -51.4, "mean_absolute_difference_as_percent_of_the_mean_size": 46.3, "mean_absolute_difference_in_changes_between_members_as_percent_of_their_mean_size": 47.6}, "LC-ωPBE-D3(BJ) against ωB97M-V": {"on_each_member's_sign": {"agree": 2, "disagree": 0}, "on_each_pair's_order": {"agree": 1, "disagree": 0}, "mean_difference": 21.8, "mean_absolute_difference_as_percent_of_the_mean_size": 19.6, "mean_absolute_difference_in_changes_between_members_as_percent_of_their_mean_size": 33.3}, "ωB97M-V in C-PCM against ωB97M-V": {"on_each_member's_sign": {"agree": 2, "disagree": 0}, "on_each_pair's_order": {"agree": 0, "disagree": 0, "too_close_to_tell": 1}, "mean_difference": 6.2, "mean_absolute_difference_as_percent_of_the_mean_size": 5.6, "mean_absolute_difference_in_changes_between_members_as_percent_of_their_mean_size": 23.8}}}, {"quantity": "the path's highest free energy above the separate reactants at 25 °C, in kJ/mol", "methods_and_checks": ["Each cluster is a free molecule, whose name gives the bond that breaks after a dash, or as atoms 1 and 2 of its SMILES, and one step's rate isn't a film's etch rate. The functionals' values are def2-TZVPD single points by PySCF 2.15.1, in SMD water unless another continuum is named, on B3LYP-D4's structures, which a learned potential proposed, and with B3LYP-D4's vibrations. Any CCSD(T) is Psi4 1.11's DLPNO, with MP2's correction to the basis limit and ωB97M-V's solvation. The separate reactants are the cluster alone, and the etchant with its waters, each at 1 mol/L but for water, which is pure. Every method's barrier is along the path whose top is the lowest found by ωB97M-V, though it may start from a minimum beside that path, and every method's highest free energy is on that same path, which needn't be the lowest by the other methods. These calculations missed their check against measurements. ωB97M-V's barriers are 13 kJ/mol (17%) off on average for molecules in water, and order 49 of 53 clearly different pairs rightly, but its differences are about as far off as the measured ones are large. Against films' etch rates it's 27 kJ/mol (30%) off for Si, Ge and their compounds, and 44 (54%) too low for metals' oxides. It orders only 24 of 35 clear pairs of films rightly, and wrongly makes nitride faster than silica in dilute HF, and Ge slower than Si in H₂O₂.", "The products' complex is the lowest oxidised form that was found, which may lie further steps beyond the last saddle.", "The search sought only the transfer of the oxidant's O, and not of its Cl, which may be much faster."], "members": [{"member": "Ge(SiH₃)₃–H", "ωB97M-V": 113.1, "PBE0-D3(BJ)": 87.7, "r²SCAN-D4": 60.7, "LC-ωPBE-D3(BJ)": 135.6, "ωB97M-V in C-PCM": 118.8}, {"member": "Ge(GeH₃)₃–H", "ωB97M-V": 108.9, "PBE0-D3(BJ)": 84.4, "r²SCAN-D4": 58.5, "LC-ωPBE-D3(BJ)": 130.0, "ωB97M-V in C-PCM": 115.6}], "agreement": {"margin": 4.0, "all methods": {"on_each_member's_sign": {"agree": 2, "disagree": 0}, "on_each_pair's_order": {"agree": 0, "disagree": 0, "too_close_to_tell": 1}}, "PBE0-D3(BJ) against ωB97M-V": {"on_each_member's_sign": {"agree": 2, "disagree": 0}, "on_each_pair's_order": {"agree": 0, "disagree": 0, "too_close_to_tell": 1}, "mean_difference": -24.9, "mean_absolute_difference_as_percent_of_the_mean_size": 22.5, "mean_absolute_difference_in_changes_between_members_as_percent_of_their_mean_size": 21.4}, "r²SCAN-D4 against ωB97M-V": {"on_each_member's_sign": {"agree": 2, "disagree": 0}, "on_each_pair's_order": {"agree": 0, "disagree": 0, "too_close_to_tell": 1}, "mean_difference": -51.4, "mean_absolute_difference_as_percent_of_the_mean_size": 46.3, "mean_absolute_difference_in_changes_between_members_as_percent_of_their_mean_size": 47.6}, "LC-ωPBE-D3(BJ) against ωB97M-V": {"on_each_member's_sign": {"agree": 2, "disagree": 0}, "on_each_pair's_order": {"agree": 1, "disagree": 0}, "mean_difference": 21.8, "mean_absolute_difference_as_percent_of_the_mean_size": 19.6, "mean_absolute_difference_in_changes_between_members_as_percent_of_their_mean_size": 33.3}, "ωB97M-V in C-PCM against ωB97M-V": {"on_each_member's_sign": {"agree": 2, "disagree": 0}, "on_each_pair's_order": {"agree": 0, "disagree": 0, "too_close_to_tell": 1}, "mean_difference": 6.2, "mean_absolute_difference_as_percent_of_the_mean_size": 5.6, "mean_absolute_difference_in_changes_between_members_as_percent_of_their_mean_size": 23.8}}}]}